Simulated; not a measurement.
{"formula": "Pa8ZrS17", "space_group": "C2/m", "property": "orbital make-up of the electronic states", "method": {"name": "r²SCAN, with Löwdin's projections of the states", "program": "our DFT code", "known_error": "In our tests on 61 crystals, our DFT code and VASP agreed within 0.05 eV on a centre and 1 point on a share nine times in ten, but another choice of orbitals often changes a share by 10 to 60% of itself, and typically moves a centre by 0.1 eV, or by 0.3 for an early metal's d and 0.7 for a metal's p."}, "notes": ["Our DFT code projects the states on free atoms' orbitals, made orthogonal by Löwdin's method, and our own script averages over energy, so counts and shares are approximate.", "A shell's centre is the mean energy of the middle 80% of its filled states, over all its element's atoms, and its marks are the means around their 10% and 90% points. Its count includes its share of the bonds, so a formally empty shell has one too.", "Energies are from the Fermi level, and states are counted down to −12 eV, or −17 for Pa 6d, Zr 4d and S 3p. A shell may have gaps between its marks, so its centre is a mean and needn't be a level. Weight in a distant band can pull a mark far out, and the centre too.", "In reality the 5f states of Pa are much changed by spin–orbit coupling and by correlation, which are left out, so their figures are only a rough guide.", "Densities of states are of both spins, and are converged to about 5%, except beside narrow peaks and in dips. Those at the Fermi level are averaged over about 0.1 eV, so beside a steep edge they take in its tail.", "The rest of the states lies in shells that aren't named, such as most elements' outer s, or in no orbital, as between the atoms. Most metals' empty p shells aren't projected on, so their neighbours' counts and shares take in part of that weight.", "The d shell of Pa is wide enough to take in part of the neighbours' states, so its weight in the filled states and at the Fermi level can be too high.", "The remaining notes are on the crystal's structure and ground state.", "Few compounds of Pa have been made, so a missing competing phase is likelier than usual.", "A partly filled 5f shell has several states in r²SCAN, and a calculation can end in one that is up to 0.1 eV per atom above the lowest, with another gap and another ranking of the magnetic orders.", "r²SCAN puts the filled 5f levels of protactinium too high and the empty ones too low, which can close a gap, and then makes its magnetic order unreliable.", "r²SCAN can give a metal moments that are too large, or that the real one lacks, and can choose the wrong order."], "caution": "The crystal's structure or ground state is in some doubt; see the notes after the results.", "structure": {"cell": {"a": 13.438, "b": 8.558, "c": 10.564, "beta": 101.4}, "sites": [["Pa", "4i", 0.2046, 0, 0.4619], ["Pa", "4i", 0.3198, 0, 0.9837], ["Pa", "8j", 0.0595, 0.2437, 0.6988], ["Zr", "2a", 0, 0, 0], ["S", "2c", 0, 0, 0.5], ["S", "4i", 0.0628, 0, 0.236], ["S", "4i", 0.2118, 0, 0.724], ["S", "4i", 0.3036, 0, 0.2481], ["S", "4i", 0.4806, 0, 0.8334], ["S", "8j", 0.1273, 0.3042, 0.4654], ["S", "8j", 0.1356, 0.1934, 0.967]], "relaxed_in": "r²SCAN", "starting_structure": "a guess, made by putting other elements into another crystal's structure, and relaxing or resizing it with learned potentials"}, "values": {"filled_shells": {"Pa 6d": {"electrons_per_atom": 2.4, "centre_eV": null, "lower_mark_eV": null, "upper_mark_eV": -2.6}, "Pa 5f": {"electrons_per_atom": 1.8, "centre_eV": -1.45, "lower_mark_eV": -4.3, "upper_mark_eV": -0.1}, "Zr 4d": {"electrons_per_atom": 2.7, "centre_eV": null, "lower_mark_eV": null, "upper_mark_eV": -0.8}, "S 3p": {"electrons_per_atom": 4.4, "centre_eV": -4.09, "lower_mark_eV": -5.8, "upper_mark_eV": -2.6}}, "states_at_the_fermi_level_per_eV_per_atom": 0.66, "mean_states_per_eV_per_atom_in_ranges_from_the_fermi_level": {"−1.5 to 0 eV": 0.26, "−0.3 to 0 eV": 0.84, "0 to 0.3 eV": 0.72, "0 to 1.5 eV": 2.15}, "shares_at_the_fermi_level_percent": {"Pa 5f": 84, "Pa 6d": 8, "S 3p": 4, "Zr 4d": 2, "the rest": 2}, "states_at_the_fermi_level_per_eV_per_atom_of_its_element": {"Pa 6d": 0.17, "Pa 5f": 1.79, "Zr 4d": 0.4, "S 3p": 0.036}}, "ground_state": {"method": "r²SCAN", "program": "our DFT code", "energy_above_hull_meV_per_atom": 0, "magnetic_order": "ferromagnetic"}, "notes_on_the_results": {"notes": ["Part of Pa 6d lies far down, among the s bands, which pull its lower mark down to −13.7 eV, and can pull its centre too, which comes out at −5.93 eV, so neither is given as a value.", "Part of Zr 4d lies far down, among the s bands, which pull its lower mark down to −11.1 eV, and can pull its centre too, which comes out at −4.76 eV, so neither is given as a value.", "Within 1.5 eV of the Fermi level the density of states, per eV and atom and averaged over about 0.1 eV, is highest (3.70) at +1.20 eV. It stays above half of that from +0.63 to +1.48 eV. Unaveraged, it is under 0.002, as in a gap or a very light band, from about −1.68 to −0.58 eV.", "The remaining notes are on the crystal's structure and ground state.", "The ground state's moments on protactinium are the spins alone, without the orbital moments that spin–orbit coupling brings. The real moments on protactinium, and their order, may be quite different, or they may vanish."]}, "run_times": {"this_property": ["Our DFT code, r²SCAN single point with density of states (26 atoms, 100 k-points, 567-point k-mesh for the density of states, spin-polarised): 12 min on 16 vCPUs (Intel Xeon)."]}}